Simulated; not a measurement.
{"formula": "KBa2IO6", "space_group": "R-3", "property": "effective masses", "method": {"name": "r²SCAN without spin–orbit coupling or phonons, as the bare bands' conductivity masses, averaged over each edge's carriers at 300 K", "program": "The DFT code and BoltzTraP2 26.3.1", "known_error": "We have no test on bands as narrow as its holes', whose masses depend strongly on the functional, and whose real carriers often hop as small polarons, while in our tests the electrons' masses of 12 semiconductors were 8% off HSE06's."}, "notes": ["A carrier's mass is the harmonic mean over directions.", "The distance to the next band is the least at one k-point, among the states within 0.1 eV of the edge.", "Coordinates of k are in the reciprocal axes of the conventional cell.", "The remaining notes are on the crystal's structure and ground state.", "The gap in r²SCAN is typically 20 to 30% too narrow, by our tests."], "structure": {"cell": {"a": 6.212, "c": 14.614}, "sites": [["K", "3a", 0, 0, 0], ["Ba", "6c", 0, 0, 0.2525], ["I", "3b", 0, 0, 0.5], ["O", "18f", 0.0568, 0.4647, 0.2411]], "relaxed_in": "r²SCAN", "starting_structure": "a guess, made by putting other elements into another crystal's structure, and relaxing or resizing it with learned potentials"}, "values": {"electron_mass_mₑ": 0.66, "electron_masses_by_direction_mₑ": {"in the ab plane": 0.67, "along c": 0.64}, "electron_density_of_states_mass_mₑ": 0.64, "effective_density_of_conduction_states_at_300_K_per_cm3": 1.3e+19, "conduction_bottom_at": "Γ", "distance_to_the_next_conduction_band_eV": 2.12, "hole_mass_mₑ": 4.2, "hole_masses_by_direction_mₑ": {"in the ab plane": 4.3, "along c": 4.0}, "hole_density_of_states_mass_mₑ": 9.0, "effective_density_of_valence_states_at_300_K_per_cm3": 6.8e+20, "valence_top_at": "zone-boundary point k = (0.5, 0, 0.5)", "distance_to_the_next_valence_band_eV": 0.08}, "ground_state": {"method": "r²SCAN", "program": "dft", "energy_above_hull_meV_per_atom": 0, "magnetic_order": "none"}, "run_times": {"this_property": ["r²SCAN single point with band energies (10 atoms, 4×4×4 k-mesh, bands at 60 k-points): 12 s on 4 vCPUs (Intel Xeon).", "r²SCAN single point with band energies, 4 runs (10 atoms, 4×4×4 k-mesh): from 6 s (bands at 263 k-points) to 10 s (bands at 294 k-points) on 16 vCPUs, summing to 31 s.", "BoltzTraP2, band interpolation and Boltzmann transport (10 atoms, 4 bands, 577 irreducible k-points): 5 s on 4 vCPUs (Intel Xeon).", "Together these used 9.4 vCPU-minutes."]}}